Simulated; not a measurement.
{"formula": "Ra5SrSe6", "space_group": "C2/m", "property": "orbital make-up of the electronic states", "method": {"name": "r²SCAN+rVV10, with Löwdin's projections of the states", "program": "our DFT code", "known_error": "In our tests on 61 crystals, our DFT code and VASP agreed within 0.05 eV on a centre and 1 point on a share nine times in ten, but another choice of orbitals often changes a share by 10 to 60% of itself, and typically moves a centre by 0.1 eV, or by 0.3 for an early metal's d and 0.7 for a metal's p."}, "notes": ["Our DFT code projects the states on free atoms' orbitals, made orthogonal by Löwdin's method, and our own script averages over energy, so counts and shares are approximate.", "A shell's centre is the mean energy of the middle 80% of its filled states, over all its element's atoms, and its marks are the means around their 10% and 90% points. Its count includes its share of the bonds, so a formally empty shell has one too.", "Energies are from the valence-band top, and states are counted down to −17 eV. A shell may have gaps between its marks, so its centre is a mean and needn't be a level. Weight in a distant band can pull a mark far out, and the centre too.", "The shares of the highest filled and the lowest empty state are means over any states that are degenerate with them. Those within 0.3 eV can differ, since a flatter band nearby can outweigh that state.", "The rest of the states lies in shells that aren't named, such as most elements' outer s, or in no orbital, as between the atoms. Most metals' empty p shells aren't projected on, so their neighbours' counts and shares take in part of that weight.", "The empty d shells of Ra and Sr are projected on for the shares, and not for the counts.", "The d shells of Ra and Sr are wide enough to take in part of the neighbours' states, so their weight in the filled states can be too high.", "These states are calculated without spin–orbit coupling, which would split Se 4p.", "The remaining notes are on the crystal's structure and ground state.", "Nearly all the compounds of Ra from which the hull is built are copies of like elements' compounds, so a missing competing phase is likelier than usual.", "The gap in r²SCAN+rVV10 is typically 20 to 30% too narrow, by our tests.", "With spin–orbit coupling a gap in r²SCAN+rVV10 is usually too narrow, so it needn't be nearer the real one than the gap without."], "values": {"filled_shells": {"Se 4p": {"electrons_per_atom": 5.5, "centre_eV": -0.75, "lower_mark_eV": -1.6, "upper_mark_eV": -0.2}}, "shares_within_0.3_eV_of_the_valence_band_top_percent": {"Se 4p": 88, "Ra 6d": 7, "Sr 4d": 1, "the rest": 5}, "shares_within_0.3_eV_of_the_conduction_band_bottom_percent": {"Ra 6d": 85, "Sr 4d": 11, "Se 4p": 2, "the rest": 2}, "shares_of_the_highest_filled_state_percent": {"Se 4p": 96, "the rest": 3}, "shares_of_the_lowest_empty_state_percent": {"Ra 6d": 87, "Sr 4d": 11, "the rest": 1}}, "structure": {"cell": {"a": 8.231, "b": 14.25, "c": 8.222, "beta": 109.51}, "sites": [["Ra", "2a", 0, 0, 0], ["Ra", "4g", 0, 0.3322, 0], ["Ra", "4h", 0, 0.1663, 0.5], ["Sr", "2d", 0, 0.5, 0.5], ["Se", "4i", 0.2607, 0, 0.7433], ["Se", "8j", 0.2412, 0.3396, 0.7425]], "relaxed_in": "r²SCAN+rVV10", "starting_structure": "a guess, made by putting other elements into another crystal's structure, with its cell estimated from like compounds, by learned potentials and a fit to DFT's volumes"}, "ground_state": {"method": "r²SCAN+rVV10", "program": "our DFT code", "energy_above_hull_meV_per_atom": 18, "magnetic_order": "none"}, "run_times": {"this_property": ["Our DFT code, r²SCAN+rVV10 single point with density of states, 2 runs (12 atoms, 4×4×4 k-mesh, 448-point k-mesh for the density of states): 85 to 88 s each on 16 vCPUs (Intel Xeon).", "Of these, the runs added for the analysis of the shells (methods run: r²SCAN+rVV10) used 23 vCPU-minutes.", "Of these, the runs added for the analysis of the band edges (methods run: r²SCAN+rVV10) used 23 vCPU-minutes.", "A calculation may also rest on runs that weren't added for it."]}}